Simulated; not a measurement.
{"material": "NbZn3", "structure_type": "space group Pm-3m", "space_group": "Pm-3m (221)", "method": "Plane-wave PAW DFT, on a perfect, fully ordered crystal. r²SCAN, PBEsol and RPBE each relaxed it at 0 K within its space group, and searched its primitive cell for a lower electronic or magnetic state. Each keeps its own lattice. The main method is r²SCAN, whose lattice and moments any further method takes, with no such search. Spin–orbit coupling is left out unless it's named. The values are thermal means at 295 K over the interpolated bands' Fermi surface, of both spins. ρλ is the resistivity times the mean free path if every state has the same path, and at equal specularity and reflection a lower one usually means that walls and grain boundaries cost less. Its mean is that of the mean conductivity. The ballistic conductance is per area of the named plane. Sheets are counted in the double-zone scheme where the space group sticks bands together. These values have no lab check of their own.", "conventional_cell_by_method": {"r²SCAN": {"a_A": 3.9013}, "PBEsol": {"a_A": 3.878}, "RPBE": {"a_A": 3.9755}}, "primitive_cell_in_r²SCAN": {"vectors_A": [[3.9013, 0.0, 0.0], [0.0, 3.9013, 0.0], [0.0, 0.0, 3.9013]], "fractional_sites": [["Nb", 0.0, 0.0, 0.0], ["Zn", 0.0, 0.5, 0.5], ["Zn", 0.5, 0.0, 0.5], ["Zn", 0.5, 0.5, 0.0]]}, "by_method": {"r²SCAN": {"rho_lambda_1e-16_ohm_m2": 15.0, "ballistic_conductance_1e15_S_m2": {"(001)": 0.491, "(110)": 0.505, "(111)": 0.479, "mean over all planes": 0.5}, "area_of_both_spins_per_A2": 20.4, "mean_speed_1e5_m_s": 6.5, "states_per_eV_and_atom": 0.321}, "PBEsol": {"rho_lambda_1e-16_ohm_m2": 14.7, "ballistic_conductance_1e15_S_m2": {"(001)": 0.501, "(110)": 0.516, "(111)": 0.491, "mean over all planes": 0.511}, "area_of_both_spins_per_A2": 20.8, "mean_speed_1e5_m_s": 6.31, "states_per_eV_and_atom": 0.332}, "RPBE": {"rho_lambda_1e-16_ohm_m2": 15.4, "ballistic_conductance_1e15_S_m2": {"(001)": 0.477, "(110)": 0.492, "(111)": 0.469, "mean over all planes": 0.487}, "area_of_both_spins_per_A2": 19.9, "mean_speed_1e5_m_s": 5.95, "states_per_eV_and_atom": 0.364}, "r²SCAN with spin–orbit coupling": {"rho_lambda_1e-16_ohm_m2": 15.0, "ballistic_conductance_1e15_S_m2": {"(001)": 0.491, "(110)": 0.504, "(111)": 0.478, "mean over all planes": 0.499}, "area_of_both_spins_per_A2": 20.4, "mean_speed_1e5_m_s": 6.5, "states_per_eV_and_atom": 0.321}, "LAK": {"rho_lambda_1e-16_ohm_m2": 15.1, "ballistic_conductance_1e15_S_m2": {"(001)": 0.489, "(110)": 0.501, "(111)": 0.473, "mean over all planes": 0.496}, "area_of_both_spins_per_A2": 20.2, "mean_speed_1e5_m_s": 6.56, "states_per_eV_and_atom": 0.316}, "TASK": {"rho_lambda_1e-16_ohm_m2": 15.0, "ballistic_conductance_1e15_S_m2": {"(001)": 0.492, "(110)": 0.505, "(111)": 0.479, "mean over all planes": 0.5}, "area_of_both_spins_per_A2": 20.4, "mean_speed_1e5_m_s": 6.85, "states_per_eV_and_atom": 0.305}, "HSE06": {"rho_lambda_1e-16_ohm_m2": 14.9, "ballistic_conductance_1e15_S_m2": {"(001)": 0.492, "(110)": 0.506, "(111)": 0.481, "mean over all planes": 0.502}, "area_of_both_spins_per_A2": 20.5, "mean_speed_1e5_m_s": 7.42, "states_per_eV_and_atom": 0.278}}, "mean_rho_lambda": {"range_across_methods_as_percent_of_their_mean": 4.9, "over_copper's_in_the_same_functional": {"r²SCAN": 2.28, "PBEsol": 2.25, "RPBE": 2.22, "r²SCAN with spin–orbit coupling": 2.28, "LAK": 2.29, "TASK": 2.28, "HSE06": 2.27}}, "sheets_in_r²SCAN_at_0_K_with_at_least_1_percent_of_the_area": [{"copies": 1, "form": "open", "percent_of_the_area": 67.0, "mean_speed_1e5_m_s": 5.57}, {"copies": 1, "form": "closed, around holes", "percent_of_the_area": 16.0, "mean_speed_1e5_m_s": 5.38}, {"copies": 1, "form": "closed, around electrons", "percent_of_the_area": 14.0, "mean_speed_1e5_m_s": 12.1}, {"copies": 1, "form": "closed, around holes", "percent_of_the_area": 3.6, "mean_speed_1e5_m_s": 6.81}], "percent_of_the_projected_states_within_0.1_eV_of_the_Fermi_level_in_r²SCAN": {"Nb s": 1, "Nb p": 1, "Nb d": 77, "Zn s": 1, "Zn p": 17, "Zn d": 3}, "run_times": ["r²SCAN relaxation of the crystal, with a search for lower electronic states, in the DFT code (4 atoms): 30 s on 32 vCPUs (Intel Xeon).", "PBEsol relaxation of the crystal, with a search for lower electronic states, in the DFT code (4 atoms): 16 s on 32 vCPUs (Intel Xeon).", "RPBE relaxation of the crystal, with a search for lower electronic states, in the DFT code (4 atoms): 20 s on 32 vCPUs (Intel Xeon).", "r²SCAN Fermi surface, in the DFT code (4 atoms): 11 s on 16 vCPUs (AMD EPYC 9755).", "PBEsol Fermi surface, in the DFT code (4 atoms): 5 s on 16 vCPUs (Intel Xeon 6975P-C).", "RPBE Fermi surface, in the DFT code (4 atoms): 7 s on 16 vCPUs (Intel Xeon 6975P-C).", "r²SCAN with spin–orbit coupling Fermi surface, in the DFT code (4 atoms): 12 s on 16 vCPUs (Intel Xeon 6975P-C).", "LAK Fermi surface, in the DFT code (4 atoms): 9 s on 16 vCPUs (Intel Xeon Platinum 8488C).", "TASK Fermi surface, in the DFT code (4 atoms): 8 s on 16 vCPUs (Intel Xeon Platinum 8488C).", "HSE06 Fermi surface, in the DFT code (4 atoms): 13 s on 16 vCPUs (Intel Xeon 6975P-C)."]}